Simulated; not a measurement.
{"property": "local vibrational modes of a defect", "host": "wurtzite AlN", "formula": "AlN", "defect": "Hf on a site of Al paired with O on a site of N", "symbol": "Hf_Al–O_N", "charge": "-2", "space_group_of_the_host": "P6_3mc", "series": ["Local modes of O on a site of N paired with another defect, in wurtzite AlN", "Local modes of Hf_Al–O_N in wurtzite AlN, by charge", "Local modes of Hf_Al–O_N(-2) across hosts"], "method": "Every value is calculated by DFT, and not measured, in the plane-wave PAW program VASP 6.6.1, and is in the meta-GGA r²SCAN unless it's under another method's name. The cell has 160 sites, on the lattice of r²SCAN in our DFT code, with one mean-value k-point, a cutoff of 500 eV and the PAW files Al, Hf_sv_GW, N_GW_new and O_GW_new. Its charge has a uniform background, and its forces no correction for that. Each run began with a rough one in PBEsol, from neutral atoms, whose mismatch in charge can set off a BRMIX warning there. The form and spin that it starts from were the lowest at this charge in HSE06, in a search of many sites, shapes and spins in our DFT code, on an earlier build, in which this charge is stable for some Fermi levels. That leaves out states whose carrier spreads into the host's bands. Such a search misses a lower form in about 4% of cases. r²SCAN relaxed that start, and moved the light atom (O#1) by ±0.02 Å along three axes. The other force constants began as the perfect supercell's in r²SCAN, with guessed springs for new bonds. Those that a local mode needs were then calculated, by further moves along it, until at least 95% of it lay along calculated moves. That analysis is by our own code. To compare methods, r²SCAN, the screened hybrid HSE06 and the GGAs PBEsol and RPBE were each set to relax the defect in a cell of 72 sites with one k-point, and to move one light atom there along its stiffest axis. All keep that one lattice. Each method's own would change its values. There is no dispersion term, spin–orbit coupling, temperature or zero-point expansion of the lattice.", "lab_check": "For modes of heavier atoms, r²SCAN passed a check against 45 measured lines in semiconductors, with none in an oxide. It found no mode for one. Its harmonic values of the rest were 2.0% off on average and 9% at worst, and its changes between defects in one host were 8% off, with the right sign in 269 of the 270 that were over 3%. HSE06 was about 2% off, and PBEsol and RPBE 3 to 4% too low. Over both H and heavier atoms, 45 isotope shifts were 4.6% off. Most of the measured lines were read in abstracts, reviews and tables, and no mode in a gap of the host's bands was among them.", "known_error": "Most defects' modes in such crystals differ by under 3% between this cell and a smaller one. But among those for which the smaller was given up, as here, they differed by up to 15%, and no cell larger than this one was tried. Harder PAW files at 950 eV changed 115 defects' modes by 0.5% on average and 7% at most. Moving every atom changed three defects' by at most 0.2%. A mode near a band's edge can count as local in one cell and not in another, and one can be missed if it's weakly localised, above all in a gap, or if it lies mostly on a displaced neighbour. Under 1,000 cm⁻¹ HSE06's values, which come from its forces, are now and then rough. ", "definitions": "A local mode here lies outside the perfect crystal's phonon bands (over 1% above their top, or in a gap and 2.5% clear of them), and has at least 30% of its kinetic energy on the light atoms and their neighbours. The defect's other atoms may have modes of their own, which are given apart, and only where they were calculated and lie over 2% above the bands. The point group is that of the atoms within about 3 Å of the defect, to 0.05 Å. Modes that it makes degenerate are given as one, at their mean, since the cell's shape and its k-points can split them, and can lower the point group too. Wavenumbers are harmonic unless they're called anharmonic, and are for each element's commonest isotope. Whether a mode shows in infrared absorption or Raman scattering isn't calculated. A light atom's force constants and own wavenumbers are with every other atom held, along its three principal axes, and aren't lines of a spectrum. Its quartiles are those of the wavenumbers among which its kinetic energy along that axis is shared once all atoms move. Inside the host's bands these are rough, since they rest mostly on the perfect crystal's force constants, and are no sharp lines. A small v is a vacancy.", "notes": ["A smaller cell, of 72 sites, was tried first and given up. A light atom's bond came out 1.2% off the search's."], "structure_in_r²SCAN": {"shape": "One O lies between the sites, with 3 Al at 1.78 to 1.99 Å, 1 Hf at 2.08 Å and 1 N at 2.30 Å. One Hf lies on a 4-fold site of Al, with 1 O at 2.08 Å and 3 N at 2.12 to 2.15 Å. A 4-fold site of N is empty, 1.51 Å from the O and 1.64 Å from the Hf. Those two atoms are 2.08 Å apart.", "point_group": "C1", "atoms_Å": {"O#1": "0.000 0.000 0.000", "Al#2": "-0.989 0.911 -1.169", "Al#3": "-0.860 -0.890 1.413", "Al#4": "0.502 -1.649 -0.991", "Hf#5": "0.406 1.657 1.196"}, "largest_force_left_eV/Å": 0.006}, "electrons_in_r²SCAN": {"net_spin_μB": 0, "least_gap_within_one_spin_at_the_k_point_eV": 1.23, "energies_of_other_net_spins_above_it_unrelaxed_with_72_sites_and_one_k_point_eV": {"2 μB": 0.65}}, "top_of_the_host's_phonon_bands_in_r²SCAN": "898 cm⁻¹, from the force constants of a perfect cell of 160 sites. Those lack the long-range field of the longest longitudinal optical waves, which may lie higher, or in a gap. Without that field a gap among the optical bands can also close, and a mode in it then isn't listed.", "local_modes": "In r²SCAN none was found about O#1, whose motion is shared among the host's own modes, or only weakly localised.", "light_atoms_in_r²SCAN": [{"atom": "O#1", "neighbours_Å": {"Al#2": 1.782, "Al#3": 1.878, "Al#4": 1.988, "Hf#5": 2.084}, "principal_axes": [{"axis": "-0.36 0.79 -0.50", "force_constant_eV/Å²": 26.7, "own_wavenumber_cm⁻¹": 674, "quartiles_cm⁻¹": [540, 630, 850]}, {"axis": "-0.24 -0.60 -0.77", "force_constant_eV/Å²": 22.9, "own_wavenumber_cm⁻¹": 624, "quartiles_cm⁻¹": [530, 560, 740]}, {"axis": "0.90 0.16 -0.40", "force_constant_eV/Å²": 8.87, "own_wavenumber_cm⁻¹": 388, "quartiles_cm⁻¹": [240, 330, 450]}]}], "own_wavenumber_of_O#1_along_its_stiffest_axis": {"by_method_with_72_sites_and_one_k_point_cm⁻¹": {"r²SCAN": 676, "HSE06": 667, "PBEsol": 646, "RPBE": 650}, "methods'_range_as_%_of_their_mean": 4.6}, "bonds_by_method_with_72_sites_and_one_k_point_Å": {"O#1–Al#2": {"r²SCAN": 1.782, "HSE06": 1.781, "PBEsol": 1.794, "RPBE": 1.797}}, "host_crystal": {"primitive_cell_Å": ["3.1071 0.0000 0.0000", "-1.5536 2.6908 0.0000", "0.0000 0.0000 4.9789"], "supercell_matrices": {"160 sites": [[-4, 0, 0], [1, -2, 2], [2, 5, 0]], "72 sites": [[-3, -1, -1], [3, 1, -1], [0, -3, 1]]}}, "run_times": ["r²SCAN relaxation, force constants and local modes, in VASP, in the small cell (72 atoms): 944 s on 16 vCPUs (AMD EPYC).", "r²SCAN relaxation, force constants and local modes, in VASP, in the main cell (160 atoms): 2,175 s on 16 vCPUs (Intel Xeon).", "r²SCAN relaxation and displacements, in VASP, in the small cell (72 atoms): 545 s on 16 vCPUs (AMD EPYC).", "HSE06 relaxation and displacements, in VASP, in the small cell (72 atoms): 742 s on 16 vCPUs (Intel Xeon).", "PBEsol relaxation and displacements, in VASP, in the small cell (72 atoms): 201 s on 16 vCPUs (AMD EPYC).", "RPBE relaxation and displacements, in VASP, in the small cell (72 atoms): 268 s on 16 vCPUs (AMD EPYC).", "r²SCAN single point at another spin, in VASP, in the small cell (72 atoms): 136 s on 16 vCPUs (AMD EPYC)."]}